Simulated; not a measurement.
{"series": "Light impurities in ordered TiTaN₂, at Ta vacancies", "what_changes": "the guest", "about": "These values are gathered from the members' own records, and the series may have further members that aren't given here. A pair of members is compared in the methods that have both. The methods disagree on it if two put it in opposite orders, each by more than any stated margin, and it's otherwise too close to tell if one is within that margin. Signs are counted likewise. A percentage is null where the mean size is within the margin. Agreement between methods doesn't show that they're right.", "quantities": [{"quantity": "the static solution energy from the guest's element, with the removed atom going to its own pure element, in eV", "methods_and_checks": ["Calculated in VASP, in an ideal crystal, at r²SCAN's structures, which began from learned potentials' searches. The other methods are single points. We found no sound measurement for this sort of guest and host, so these values are unchecked."], "members": [{"member": "H", "note": "The guest's element is taken as H₂ gas. That vacancy isn't a plain one: when alone a host atom takes another element's site, and with the guest a host atom takes another element's site. Its own record lists a doubt.", "r²SCAN": 0.11, "r²SCAN+rVV10": 0.26}, {"member": "B", "note": "The guest's element is taken as α-rhombohedral B. That vacancy isn't a plain one: when alone a host atom takes another element's site, and with the guest a host atom takes another element's site. Its own record lists a doubt.", "r²SCAN+rVV10": 1.62, "PBEsol": 2.59, "RPBE": 1.75}, {"member": "C", "note": "The guest's element is taken as diamond, which is not its standard state. That vacancy isn't a plain one: when alone a host atom takes another element's site, and with the guest a host atom leaves its site. The guest is hardly bound, or repelled, at the places tried near that vacancy, and one further off may bind it more. Its own record lists a doubt.", "r²SCAN": 2.95, "r²SCAN+rVV10": 3.2, "PBEsol": 4.66, "RPBE": 3.27}, {"member": "O", "note": "The guest's element is taken as O₂ gas. That vacancy isn't a plain one: when alone a host atom takes another element's site, and with the guest a host atom takes another element's site. Its own record lists a doubt.", "r²SCAN": -0.86, "r²SCAN+rVV10": -0.76, "PBEsol": 0.74, "RPBE": 0.04}, {"member": "F", "note": "The guest's element is taken as F₂ gas. That vacancy isn't a plain one: when alone a host atom takes another element's site, and with the guest a host atom takes another element's site. Its own record lists a doubt.", "r²SCAN": -1.2, "r²SCAN+rVV10": -1.1, "PBEsol": 0.7, "RPBE": -0.07}, {"member": "Cl", "note": "The guest's element is taken as Cl₂ gas. That vacancy isn't a plain one: when alone a host atom takes another element's site, and with the guest a host atom takes another element's site. Its own record lists a doubt.", "r²SCAN": 4.09, "r²SCAN+rVV10": 4.04, "PBEsol": 5.25, "RPBE": 4.81}]}, {"quantity": "the static binding energy of an interstitial guest to the vacancy, positive where they attract, in eV", "methods_and_checks": ["Calculated in VASP, in an ideal crystal, at r²SCAN's structures, which began from learned potentials' searches. The other methods are single points. We found no sound measurement for this sort of guest and host, so these values are unchecked."], "members": [{"member": "H", "note": "That vacancy isn't a plain one: when alone a host atom takes another element's site, and with the guest a host atom takes another element's site. Its own record lists a doubt.", "r²SCAN": 1.03, "r²SCAN+rVV10": 1.12}, {"member": "B", "note": "That vacancy isn't a plain one: when alone a host atom takes another element's site, and with the guest a host atom takes another element's site. Its own record lists a doubt.", "r²SCAN+rVV10": 1.26, "PBEsol": 2.08, "RPBE": 1.24}, {"member": "C", "note": "That vacancy isn't a plain one: when alone a host atom takes another element's site, and with the guest a host atom leaves its site. The guest is hardly bound, or repelled, at the places tried near that vacancy, and one further off may bind it more. Its own record lists a doubt.", "r²SCAN+rVV10": 0.15, "PBEsol": 0.54, "RPBE": 0.26}, {"member": "O", "note": "That vacancy isn't a plain one: when alone a host atom takes another element's site, and with the guest a host atom takes another element's site. Its own record lists a doubt.", "r²SCAN+rVV10": 0.89, "PBEsol": 1.29, "RPBE": 0.94}, {"member": "F", "note": "That vacancy isn't a plain one: when alone a host atom takes another element's site, and with the guest a host atom takes another element's site. Its own record lists a doubt.", "r²SCAN+rVV10": 1.67, "PBEsol": 2.08}, {"member": "Cl", "note": "That vacancy isn't a plain one: when alone a host atom takes another element's site, and with the guest a host atom takes another element's site. Its own record lists a doubt.", "r²SCAN+rVV10": 2.37, "PBEsol": 3.07, "RPBE": 2.24}]}]}